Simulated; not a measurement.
{"series": "The 180° wall on (10-10), the zigzag inversion boundary IDB*, in bulk GaN that is strained across its polar axis", "what_changes": "the biaxial strain", "about": "These values are gathered from the members' own records, and the series may have further members that aren't given here. A pair of members is compared in the methods that have both. The methods disagree on it if two put it in opposite orders, each by more than any stated margin, and it's otherwise too close to tell if one is within that margin. Signs are counted likewise. A percentage is null where the mean size is within the margin. Agreement between methods doesn't show that they're right.", "quantities": [{"quantity": "the wall's energy, in mJ/m²", "methods_and_checks": ["Plane-wave PAW DFT at 0 K in the DFT code. r²SCAN+rVV10, r²SCAN and PBEsol each have their own structures, and the LDA and HSE06 are single points on the first's, scaled to their own lattices. No directly measured wall energy was found to check these against."], "members": [{"member": "−4%", "r²SCAN+rVV10": 424.7, "r²SCAN": 398.2, "PBEsol": 396.0, "LDA": 433.6, "HSE06": 384.1}, {"member": "−3%", "r²SCAN+rVV10": 404.4, "r²SCAN": 379.5, "PBEsol": 377.2, "LDA": 412.7, "HSE06": 365.9}, {"member": "−2%", "r²SCAN+rVV10": 383.7, "r²SCAN": 360.4, "PBEsol": 357.8, "LDA": 391.5, "HSE06": 347.3}, {"member": "−1%", "r²SCAN+rVV10": 363.0, "r²SCAN": 341.2, "PBEsol": 338.3, "LDA": 370.0, "HSE06": 329.2}, {"member": "0%", "r²SCAN+rVV10": 342.5, "r²SCAN": 322.2, "PBEsol": 319.3, "LDA": 348.6, "HSE06": 311.3}, {"member": "+1%", "r²SCAN+rVV10": 322.8, "r²SCAN": 304.2, "PBEsol": 300.5, "LDA": 328.2, "HSE06": 294.0}, {"member": "+2%", "r²SCAN+rVV10": 303.7, "r²SCAN": 286.5, "PBEsol": 282.4, "LDA": 308.1, "HSE06": 276.9}, {"member": "+3%", "r²SCAN+rVV10": 285.6, "r²SCAN": 269.6, "PBEsol": 265.0, "LDA": 289.0, "HSE06": 260.9}, {"member": "+4%", "r²SCAN+rVV10": 268.2, "r²SCAN": 253.5, "PBEsol": 248.6, "LDA": 270.8, "HSE06": 245.7}, {"member": "+5%", "r²SCAN+rVV10": 251.7, "r²SCAN": 238.3, "PBEsol": 232.9, "LDA": 253.5, "HSE06": 231.0}], "agreement": {"margin": 2.0, "all methods": {"on_each_member's_sign": {"agree": 10, "disagree": 0}, "on_each_pair's_order": {"agree": 45, "disagree": 0}}, "r²SCAN against r²SCAN+rVV10": {"on_each_member's_sign": {"agree": 10, "disagree": 0}, "on_each_pair's_order": {"agree": 45, "disagree": 0}, "mean_difference": -19.7, "mean_absolute_difference_as_percent_of_the_mean_size": 5.9, "mean_absolute_difference_in_changes_between_members_as_percent_of_their_mean_size": 7.5}, "PBEsol against r²SCAN+rVV10": {"on_each_member's_sign": {"agree": 10, "disagree": 0}, "on_each_pair's_order": {"agree": 45, "disagree": 0}, "mean_difference": -23.2, "mean_absolute_difference_as_percent_of_the_mean_size": 6.9, "mean_absolute_difference_in_changes_between_members_as_percent_of_their_mean_size": 5.6}, "LDA against r²SCAN+rVV10": {"on_each_member's_sign": {"agree": 10, "disagree": 0}, "on_each_pair's_order": {"agree": 45, "disagree": 0}, "mean_difference": 5.57, "mean_absolute_difference_as_percent_of_the_mean_size": 1.7, "mean_absolute_difference_in_changes_between_members_as_percent_of_their_mean_size": 4.2}, "HSE06 against r²SCAN+rVV10": {"on_each_member's_sign": {"agree": 10, "disagree": 0}, "on_each_pair's_order": {"agree": 45, "disagree": 0}, "mean_difference": -30.4, "mean_absolute_difference_as_percent_of_the_mean_size": 9.1, "mean_absolute_difference_in_changes_between_members_as_percent_of_their_mean_size": 11.7}}}, {"quantity": "the barrier to one step of the whole wall, in mJ/m²", "methods_and_checks": ["Plane-wave PAW DFT at 0 K in the DFT code. r²SCAN+rVV10, r²SCAN and PBEsol each have their own structures, and the LDA and HSE06 are single points on the first's, scaled to their own lattices. These barriers are for a periodic cell, and none has been checked against a measurement. In AlN eight defects' effects on one changed by 100% of their mean size, on average, in a cell of twice the area."], "members": [{"member": "−4%", "r²SCAN+rVV10": 797.6, "r²SCAN": 782.0, "PBEsol": 764.1, "LDA": 816.8, "HSE06": 787.3}, {"member": "−3%", "r²SCAN+rVV10": 723.7, "r²SCAN": 711.3, "PBEsol": 693.6, "LDA": 740.8, "HSE06": 715.1}, {"member": "−2%", "r²SCAN+rVV10": 660.1, "r²SCAN": 649.9, "PBEsol": 632.3, "LDA": 674.6, "HSE06": 653.0}, {"member": "−1%", "r²SCAN+rVV10": 604.3, "r²SCAN": 596.5, "PBEsol": 578.4, "LDA": 616.6, "HSE06": 598.9}, {"member": "0%", "r²SCAN+rVV10": 555.9, "r²SCAN": 550.2, "PBEsol": 531.9, "LDA": 566.5, "HSE06": 552.3}, {"member": "+1%", "r²SCAN+rVV10": 513.6, "r²SCAN": 510.2, "PBEsol": 491.0, "LDA": 522.0, "HSE06": 511.6}, {"member": "+2%", "r²SCAN+rVV10": 476.7, "r²SCAN": 475.6, "PBEsol": 455.3, "LDA": 483.3, "HSE06": 476.0}, {"member": "+3%", "r²SCAN+rVV10": 444.2, "r²SCAN": 444.3, "PBEsol": 423.9, "LDA": 449.1, "HSE06": 445.1}, {"member": "+4%", "r²SCAN+rVV10": 415.4, "r²SCAN": 417.1, "PBEsol": 395.9, "LDA": 418.9, "HSE06": 417.7}, {"member": "+5%", "r²SCAN+rVV10": 389.4, "r²SCAN": 392.9, "PBEsol": 371.0, "LDA": 391.4, "HSE06": 393.3}], "agreement": {"margin": 2.0, "all methods": {"on_each_member's_sign": {"agree": 10, "disagree": 0}, "on_each_pair's_order": {"agree": 45, "disagree": 0}}, "r²SCAN against r²SCAN+rVV10": {"on_each_member's_sign": {"agree": 10, "disagree": 0}, "on_each_pair's_order": {"agree": 45, "disagree": 0}, "mean_difference": -5.09, "mean_absolute_difference_as_percent_of_the_mean_size": 1.1, "mean_absolute_difference_in_changes_between_members_as_percent_of_their_mean_size": 4.7}, "PBEsol against r²SCAN+rVV10": {"on_each_member's_sign": {"agree": 10, "disagree": 0}, "on_each_pair's_order": {"agree": 45, "disagree": 0}, "mean_difference": -24.4, "mean_absolute_difference_as_percent_of_the_mean_size": 4.4, "mean_absolute_difference_in_changes_between_members_as_percent_of_their_mean_size": 3.6}, "LDA against r²SCAN+rVV10": {"on_each_member's_sign": {"agree": 10, "disagree": 0}, "on_each_pair's_order": {"agree": 45, "disagree": 0}, "mean_difference": 9.91, "mean_absolute_difference_as_percent_of_the_mean_size": 1.8, "mean_absolute_difference_in_changes_between_members_as_percent_of_their_mean_size": 4.3}, "HSE06 against r²SCAN+rVV10": {"on_each_member's_sign": {"agree": 10, "disagree": 0}, "on_each_pair's_order": {"agree": 45, "disagree": 0}, "mean_difference": -3.06, "mean_absolute_difference_as_percent_of_the_mean_size": 0.8, "mean_absolute_difference_in_changes_between_members_as_percent_of_their_mean_size": 3.5}}}]}